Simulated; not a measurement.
{"material": "amorphous Sb₁₈As₁₁Ge₁₀Se₆₁", "family": "chalcogenide glasses", "design": {"Ge": 10, "As": 11, "Sb": 18, "Si": 0, "Ga": 0, "chalcogens": {"Se": 100}}, "nominal_atomic_percent": {"Sb": 18, "As": 11, "Ge": 10, "Se": 61.0}, "method": "One small cell of this glass, which a learned potential quenched from the melt. r²SCAN-D3 in the DFT code relaxed the atoms without spin, in a cell whose volume the potential had set, and HSE06 was run on the result. A gap lies between a cell's highest filled and lowest empty levels at Γ. The gap without tail states leaves about four orbitals per hundred atoms out of each band. The formation energy is from the elements' crystals, with no correction. The quench is many orders of magnitude faster than any real melt's, and the glass has no hydrogen or pores, so a deposited film may be denser or lighter. This composition may crystallise or unmix when it is really melted. In tests r²SCAN-D3 lowered the potential's resting cells by 20 to 75 meV/atom, so the potential's structures are approximate.", "check_against_measurements": "None of these values has been checked against measurements.", "atoms_in_the_cell": {"As": 9, "Ge": 8, "Sb": 15, "Se": 50}, "shows_crystalline_order": false, "formation_energy_ev_per_atom": -0.158, "r2scan_gap_ev": 0.511, "r2scan_gap_without_tail_states_ev": 1.673, "hse06_gap_ev": 0.896, "hse06_gap_without_tail_states_ev": 2.143, "relaxation": {"converged": true, "steps": 23, "energy_change_ev": -1.525, "largest_force_left_ev_per_angstrom": 0.055}, "structure_from_the_learned_potential": {"cubic_cell_side_angstrom": 13.651, "positions_angstrom": {"As": [[8.532, 6.811, 0.092], [2.736, 2.762, 11.563], [8.525, 2.421, 12.417], [3.212, 2.615, 3.85], [11.104, 0.804, 8.003], [7.074, 1.441, 0.597], [8.757, 13.583, 1.586], [11.979, 6.357, 9.907], [12.026, 3.796, 12.436]], "Ge": [[9.69, 10.434, 0.593], [7.062, 1.9, 4.138], [3.399, 11.482, 7.955], [0.11, 4.944, 4.762], [5.596, 4.379, 10.28], [2.573, 13.617, 2.202], [5.371, 7.075, 7.76], [13.262, 3.184, 9.435]], "Sb": [[10.332, 3.52, 4.031], [3.38, 6.401, 5.153], [12.898, 11.951, 1.801], [0.348, 12.721, 7.064], [7.766, 12.55, 10.856], [3.565, 11.61, 11.759], [1.144, 9.119, 12.815], [4.052, 6.043, 13.158], [1.034, 6.174, 1.763], [8.821, 6.921, 7.127], [6.017, 1.232, 8.613], [3.083, 10.531, 4.398], [10.447, 13.414, 5.519], [10.43, 9.545, 8.98], [8.531, 8.031, 3.349]], "Se": [[7.235, 3.246, 2.185], [6.939, 8.731, 7.128], [11.525, 11.578, 13.277], [5.792, 0.578, 11.146], [1.765, 0.69, 4.306], [10.069, 6.511, 1.934], [6.861, 8.006, 1.352], [4.619, 10.414, 9.682], [1.033, 11.247, 11.333], [10.607, 8.705, 6.535], [7.67, 11.719, 0.48], [7.991, 13.195, 8.318], [4.073, 11.804, 2.319], [3.81, 1.876, 1.58], [1.843, 4.798, 12.489], [9.171, 7.33, 9.69], [1.358, 10.336, 7.459], [11.012, 3.495, 10.227], [13.1, 2.072, 7.321], [5.614, 6.752, 10.113], [3.697, 9.379, 13.128], [9.689, 0.457, 11.685], [0.882, 13.556, 0.553], [10.159, 3.341, 0.264], [3.535, 3.531, 9.368], [3.12, 7.69, 7.422], [12.247, 12.602, 9.023], [0.664, 7.238, 4.218], [0.662, 9.779, 1.66], [9.507, 8.717, 12.628], [11.621, 4.964, 5.793], [7.557, 13.269, 3.656], [12.725, 8.655, 9.768], [4.976, 1.739, 5.269], [0.466, 5.377, 9.223], [11.771, 1.353, 3.972], [5.599, 5.306, 6.233], [10.079, 10.104, 2.901], [12.225, 11.561, 5.355], [0.637, 1.694, 10.992], [1.871, 4.173, 6.132], [4.818, 11.549, 6.061], [7.435, 3.383, 9.171], [4.558, 8.508, 3.848], [8.553, 2.764, 5.797], [5.634, 4.017, 12.652], [12.006, 6.204, 12.359], [0.083, 3.906, 2.602], [3.537, 5.538, 2.054], [2.644, 13.625, 8.496]]}}, "structure_relaxed_by_dft": {"cubic_cell_side_angstrom": 13.651, "positions_angstrom": {"As": [[9.076, 6.887, 13.608], [2.983, 3.001, 11.675], [8.598, 2.245, 12.397], [2.9, 2.512, 3.684], [10.783, 0.979, 7.994], [6.972, 1.426, 0.506], [8.456, 13.536, 1.745], [11.937, 6.098, 9.989], [12.178, 3.588, 12.604]], "Ge": [[9.755, 10.602, 0.83], [6.809, 2.004, 4.087], [3.317, 11.625, 7.801], [0.041, 4.76, 4.727], [5.721, 4.722, 10.254], [2.727, 13.328, 2.242], [5.27, 7.437, 7.802], [13.369, 3.043, 9.415]], "Sb": [[10.227, 3.502, 3.862], [3.636, 6.32, 5.125], [13.317, 11.36, 1.833], [0.143, 12.779, 7.655], [7.522, 12.504, 10.601], [3.172, 11.81, 11.693], [1.294, 8.788, 12.235], [4.219, 6.157, 13.408], [1.154, 5.944, 1.729], [8.728, 7.442, 7.169], [6.013, 1.554, 8.594], [3.217, 10.194, 4.404], [10.369, 13.447, 5.527], [10.45, 9.502, 9.53], [8.702, 7.844, 3.312]], "Se": [[7.312, 3.228, 2.096], [6.803, 9.157, 7.281], [11.425, 12.174, 0.268], [5.77, 0.735, 11.056], [1.784, 0.435, 4.271], [10.394, 6.444, 1.928], [7.205, 7.852, 1.214], [4.515, 10.805, 9.632], [0.74, 11.062, 11.166], [10.385, 9.429, 6.909], [7.597, 11.59, 0.605], [7.834, 13.303, 8.156], [4.04, 11.383, 2.269], [3.851, 1.595, 1.536], [2.095, 5.196, 12.201], [9.088, 7.312, 9.791], [1.269, 10.455, 7.464], [11.214, 3.074, 10.441], [12.947, 1.934, 7.289], [5.469, 7.049, 10.168], [3.715, 9.561, 12.85], [9.543, 0.11, 11.705], [1.109, 13.06, 0.529], [10.302, 2.91, 0.3], [3.788, 3.538, 9.437], [3.002, 7.792, 7.248], [11.81, 12.946, 9.381], [0.685, 7.0, 4.085], [0.17, 8.983, 0.938], [10.148, 8.939, 12.857], [11.527, 4.937, 5.683], [6.956, 13.354, 3.648], [12.807, 8.348, 9.779], [4.835, 2.535, 5.236], [0.413, 5.256, 9.056], [11.644, 1.331, 3.889], [5.782, 5.527, 6.548], [10.025, 10.099, 3.138], [12.55, 12.054, 5.532], [1.005, 1.809, 11.02], [1.692, 3.782, 6.031], [4.729, 11.66, 5.947], [7.53, 3.687, 9.162], [4.828, 8.314, 3.781], [8.492, 2.724, 5.666], [5.916, 4.349, 12.607], [12.069, 6.024, 12.452], [13.583, 3.763, 2.52], [3.649, 5.082, 2.067], [2.46, 0.151, 8.242]]}}, "run_times": ["a learned potential's quench at 0.5 K/ps in LAMMPS, 4 melts to a run, 4 runs (400 atoms): 6,147 to 6,396 s each on 4 vCPUs (AMD EPYC).", "a learned potential's quench of 6 small cells in LAMMPS (82 atoms): 370 s on 4 vCPUs (AMD EPYC).", "r²SCAN-D3 relaxation, 6 runs (78 to 82 atoms): 154 to 509 s each on 16 vCPUs (Intel Xeon).", "r²SCAN-D3 single point, 6 runs (78 to 82 atoms): 17 to 25 s each on 16 vCPUs (Intel Xeon).", "HSE06 single point, 6 runs (78 to 82 atoms): 56 to 78 s each on 16 vCPUs (Intel Xeon)."]}